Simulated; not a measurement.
{"formula": "PaUAs4", "space_group": "P4mm", "property": "Bader charges", "method": {"name": "r²SCAN, with Bader's analysis of the density", "program": "our DFT code", "known_error": "In our tests on over 100 crystals, our DFT code's and VASP's mean charges of an element differed by 0.01 e in the median, and by about 0.3 e at most, in perchlorates, where our DFT code's match a calculation with all the electrons."}, "notes": ["Sites are numbered by element in the order of the structure's list, and are given only where an element's atoms differ by 0.05 e or more.", "A Bader charge is not an oxidation state: in a salt it's usually smaller, and in an alloy it also counts how the atoms share the space.", "Our own script averages the atoms' charges, and gives any maximum of the density on a bond between two like atoms of a non-metal or metalloid to those atoms.", "Electrons between the atoms, as in an electride, count as an atom's unless the density has a maximum there.", "The values leave out spin–orbit coupling.", "The remaining notes are on the crystal's structure and ground state.", "Few compounds of Pa have been made, so a missing competing phase is likelier than usual.", "A partly filled 5f shell has several states in r²SCAN, and a calculation can end in one that is up to 0.1 eV per atom above the lowest, with another gap and another ranking of the magnetic orders. In our tests, r²SCAN's volumes for metals with moments on uranium ran from 4% too small to 7% too large.", "DFT can miss strong correlation in the 5f bands of protactinium and uranium, so the real states at the Fermi level may be quite different.", "r²SCAN can give a metal moments that are too large, or that the real one lacks, and can choose the wrong order."], "caution": "The crystal's structure or ground state is in some doubt; see the notes after the results.", "structure": {"cell": {"a": 3.996, "c": 8.258}, "sites": [["Pa", "1a", 0, 0, 0], ["U", "1b", 0.5, 0.5, 0.4397], ["As", "1a", 0, 0, 0.3544], ["As", "1b", 0.5, 0.5, 0.0783], ["As", "2c", 0.5, 0, 0.723]], "relaxed_in": "r²SCAN", "starting_structure": "a guess, made by putting other elements into another crystal's structure, and relaxing or resizing it with learned potentials"}, "values": {"mean_charges_e": {"Pa": 1.83, "U": 1.7, "As": -0.88}, "charges_of_unlike_sites_e": {"As1": -1.2, "As2": -1.19, "As3": -0.57}, "mean_basin_volumes_Å3": {"Pa": 19.8, "U": 20.1, "As": 23.0}}, "ground_state": {"method": "r²SCAN", "program": "our DFT code", "energy_above_hull_meV_per_atom": 0, "magnetic_order": "antiferromagnetic", "kind_of_order_is_decided_in_this_method": false}, "notes_on_the_results": {"notes": ["The remaining notes are on the crystal's structure and ground state.", "The ground state's moments on uranium are the spins alone, without the orbital moments that spin–orbit coupling brings. The real moments on uranium, and their order, may be quite different, and in many such metals they vanish.", "The magnetic order is undecided, since the lowest states are too close to rank with confidence."]}, "run_times": {"this_property": ["Our DFT code, r²SCAN single point with Bader charges (12 atoms, 324 k-points, spin-polarised): 76 s on 16 vCPUs (Intel Xeon)."]}}